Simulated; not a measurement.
{"material": "F-43m GaAs(110) on Fm-3m K₂O(111)", "family": "junctions of semiconductors and insulators", "design": {"substrate": "K2O", "film": "GaAs", "fit": 1}, "method": "One abrupt interface between two stoichiometric slabs in vacuum, at 0 K, with the film strained to the substrate. Indices are on the axes of each space group's standard setting. Each crystal was relaxed beforehand in r²SCAN+rVV10 in VASP. The learned potential PET-MAD ranked its faces and endings, and with D3 chose the arrangement, and but for magnetic metals and some other magnets set the film's thinning and inner displacements and each slab's far face, which DFT holds as they are. r²SCAN+rVV10 in our DFT code (PAW, 480 eV, dipole correction) relaxed up to 6 Å on each side of the interface, and the same atoms of each slab alone, for up to three pairs of endings. The values are those of the pair with the highest work of separation less the cost of its two cuts, which is the potential's less what the bare slabs gain in DFT. Band edges are those of the unstrained bulk crystals in HSE06, plus any spin–orbit shift from r²SCAN in VASP, lined up by the atoms' potentials in each slab's middle, and followed to the interface along any field there.", "check_against_measurements": {"summary": "The valence offsets were compared with published measurements on 103 pairs, whatever face was measured, and the conduction offsets on 40, many of them derived from measured gaps. They were 0.91 and 0.93 eV off (root mean square). Half of the valence offsets were within 0.38 eV, but 19 missed by over 1 eV, and the worst by 3.9 eV. Sorted afterwards, those with a face that is said to be made neutral by a partly filled plane, or with a warning of a field, did no better than predicting no change, and those with a gap of over 6 eV were about 1.2 eV off. The work and the dipole are unchecked. About a fifth of the library was added after this comparison: most of its magnets, ordered alloys and semimetals, every crystal of over 24 atoms, and those with Pr, Nd or a noble gas.", "properties": {"valence offset": {"bar": "missed, with a mean error in a change of 0.92 eV, against a bar of 0.35 and 1.76 for predicting no change", "least_change_taken_as_resolved": "0.95 eV"}, "conduction offset": {"bar": "missed, with a mean error in a change of 0.70 eV, against a bar of 0.35 and 1.42 for predicting no change", "least_change_taken_as_resolved": "0.95 eV"}}}, "known_limit": "Our DFT code often warns that a k-mesh, which is shifted off Γ, lacks the crystal's symmetry. For 107 bulk crystals with that warning, the HSE06 gaps were within 0.1 eV of VASP's. Its effect on the slabs is untested.", "warnings": ["Nothing tests how far the two crystals would react in time, or whether this interface could be grown. Other faces, endings or oxygen contents can give very different values."], "caution": "Some of these results are doubtful; see the notes after them.", "substrate": {"formula": "K2O", "space_group": "Fm-3m", "lattice_lengths_A": [6.331, 6.331, 6.331], "face": "(111)", "cells_in_the_ending": 1, "outer_planes_before_relaxing": "K, O at 0.9 Å, K at 1.8 Å", "on_the_relaxed_bare_face": "each element's outermost atom lies at a depth of 0.0 Å for K and 1.0 Å for O", "hse06_gap_eV": 3.22, "r2scan_rvv10_gap_without_spin_orbit_coupling_eV": 2.21, "spin_orbit_coupling_included": false, "bare_ionisation_energy_eV": 2.76, "bare_electron_affinity_eV": -0.46}, "film": {"formula": "GaAs", "space_group": "F-43m", "lattice_lengths_A": [5.65, 5.65, 5.65], "face": "(110)", "cells_in_the_ending": 1, "outer_planes_before_relaxing": "GaAs, GaAs at 2.0 Å", "on_the_relaxed_bare_face": "each element's outermost atom lies at a depth of 0.0 Å for As and 0.7 Å for Ga", "note": "The lattice lengths are the unstrained crystal's, and the bare levels the strained film's.", "hse06_gap_eV": 1.31, "r2scan_rvv10_gap_without_spin_orbit_coupling_eV": 1.02, "spin_orbit_coupling_included": true, "bare_ionisation_energy_eV": 5.13, "bare_electron_affinity_eV": 3.82}, "fit": "4 cells of GaAs(110) on 5 of K₂O(111), with [1-10] along [1-21], in 86.8 Å² and 171 atoms; the film is strained by −0.9% and −2.9% in the plane and +1.0% along its normal", "values": {"valence_offset_eV": -0.47, "conduction_offset_eV": -2.38, "work_of_separation_J_per_m2": 0.29, "shortest_distance_across_A": 3.34, "interface_dipole_eV": 1.9, "alignment": "staggered (type II), with the lower conduction edge in GaAs and the higher valence edge in K₂O"}, "standard_errors": {"valence_offset_eV": 0.2, "conduction_offset_eV": 0.2, "interface_dipole_eV": 0.2}, "definitions": {"valence_offset_eV": "The film's valence edge less the substrate's.", "conduction_offset_eV": "The film's conduction edge less the substrate's.", "work_of_separation_J_per_m2": "The energy to part the interface into two relaxed slabs, with the film still strained.", "shortest_distance_across_A": "The shortest distance between an atom of the substrate and one of the film.", "interface_dipole_eV": "How far joining raises the film's levels against the substrate's, from where a common vacuum level puts them.", "standard_errors": "Rough allowances for tied endings, a field in a slab, charge in r²SCAN's bands or a semimetal's gap on the k-mesh. They aren't statistical, and leave out the method's own error."}, "search": ["the learned potential PET-MAD, with D3's dispersion, relaxed 32 placings, and has a work of separation of 0.46 J/m² for this one", "K₂O ends, before relaxing and in one cell of its face, in K, O at 0.9 Å, K at 1.8 Å", "GaAs ends, before relaxing and in one cell of its face, in GaAs, GaAs at 2.0 Å"], "other_endings": [], "bonding": "shortest distance across 3.34 Å (As–K, the film's atom first); contacts within 1.17 times their covalent radii and 0.7 Å of both atoms' shortest: As–K 5.8 per nm² at 3.34–3.76 Å, Ga–K 2.3 per nm² at 3.70–3.75 Å", "structure": {"cell_A": [[0.0, 7.754, 0.0], [-11.193, -3.877, 0.0], [0.0, 0.0, 56.0]], "symbols": "K O K K O K K O K K O K K O K K O K K O K K O K K O K K O K K O K K O K K O K K O K K O K K O K K O K K O K K O K K O K K O K K O K K O K K O K K O K Ga As Ga As Ga As Ga As Ga As Ga As Ga As Ga As Ga As Ga As Ga As Ga As Ga As Ga As Ga As Ga As Ga As Ga As Ga As Ga As Ga As Ga As Ga As Ga As Ga As Ga As Ga As Ga As Ga As Ga As Ga As Ga As Ga As Ga As Ga As Ga As Ga As Ga As Ga As Ga As Ga As Ga As Ga As Ga As Ga As Ga As Ga As Ga As", "substrate_atoms": 75, "positions_from_the_learned_potential_A": [[-6.71, 1.28, 6.87], [-8.95, 2.58, 7.91], [-8.95, -0.0, 8.82], [-8.96, 2.58, 10.64], [-8.95, -0.0, 11.56], [-6.72, 1.29, 12.45], [-8.95, -0.0, 14.28], [-6.72, 1.29, 15.2], [-8.95, 2.58, 16.11], [-6.72, 1.29, 17.94], [-8.96, 2.58, 18.79], [-8.96, 0.02, 19.78], [-8.94, 2.64, 21.68], [-8.97, -0.02, 22.45], [-6.74, 1.2, 23.55], [-2.24, 1.28, 6.87], [-4.48, 2.58, 7.91], [-4.47, -0.0, 8.82], [-4.48, 2.58, 10.64], [-4.47, -0.0, 11.56], [-2.24, 1.29, 12.45], [-4.48, 0.0, 14.28], [-2.24, 1.29, 15.2], [-4.48, 2.58, 16.11], [-2.24, 1.29, 17.94], [-4.48, 2.58, 18.78], [-4.48, 0.02, 19.77], [-4.47, 2.59, 21.67], [-4.48, -0.0, 22.44], [-2.16, 1.28, 23.64], [-4.48, 5.16, 6.87], [-6.72, -1.3, 7.91], [-6.71, 3.87, 8.82], [-6.72, -1.3, 10.64], [-6.71, 3.87, 11.56], [-4.48, 5.17, 12.45], [-6.72, 3.88, 14.28], [-4.48, 5.17, 15.2], [-6.72, -1.29, 16.11], [-4.48, 5.17, 17.94], [-6.72, -1.29, 18.78], [-6.71, 3.86, 19.75], [-6.72, -1.29, 21.57], [-6.71, 3.94, 22.39], [-4.49, 5.21, 23.55], [-8.95, -2.59, 6.87], [-11.19, -1.3, 7.91], [-11.19, 3.87, 8.82], [-0.0, 2.58, 10.64], [-11.19, 3.87, 11.56], [-8.95, -2.58, 12.45], [-0.0, 0.0, 14.28], [-8.95, -2.58, 15.2], [0.0, 2.58, 16.11], [-8.95, -2.58, 17.94], [-11.19, -1.29, 18.78], [-11.18, 3.87, 19.76], [-11.19, -1.31, 21.59], [-11.18, -3.84, 22.41], [-8.88, -2.5, 23.65], [-11.19, 1.28, 6.87], [-2.24, 6.46, 7.91], [-2.24, 3.87, 8.82], [-2.24, 6.46, 10.64], [-2.24, 3.87, 11.56], [-0.0, 5.17, 12.45], [-2.24, 3.88, 14.28], [0.0, 5.17, 15.2], [-2.24, 6.46, 16.11], [0.0, 5.17, 17.94], [-2.24, 6.47, 18.79], [-2.25, 3.88, 19.76], [-2.23, 6.5, 21.6], [-2.24, 3.91, 22.38], [-0.06, 5.11, 23.48], [-7.79, 2.72, 48.44], [-9.0, -3.1, 49.13], [-10.16, -3.09, 46.95], [-6.0, 2.72, 46.83], [-7.39, 2.73, 44.82], [-8.83, 4.67, 44.86], [-10.17, -3.09, 42.82], [-6.01, 2.73, 42.82], [-7.38, 2.73, 40.81], [-8.8, 4.67, 40.81], [-10.17, -3.09, 38.79], [-6.01, 2.73, 38.79], [-7.38, 2.73, 36.77], [-8.8, 4.67, 36.77], [-10.17, -3.09, 34.75], [-6.01, 2.73, 34.75], [-7.38, 2.73, 32.74], [-8.8, 4.67, 32.74], [-10.18, -3.09, 30.76], [-6.02, 2.72, 30.7], [-7.35, 2.72, 28.64], [-8.8, 4.66, 28.73], [-10.57, -3.09, 27.15], [-6.17, 2.76, 26.44], [-2.19, 2.72, 48.44], [-3.41, 4.66, 49.13], [-4.56, 4.66, 46.95], [-0.41, 2.72, 46.83], [-1.79, 2.73, 44.82], [-3.23, 4.67, 44.86], [-4.58, 4.67, 42.82], [-0.41, 2.73, 42.82], [-1.78, 2.73, 40.81], [-3.21, 4.67, 40.81], [-4.58, 4.67, 38.79], [-0.41, 2.73, 38.79], [-1.78, 2.73, 36.77], [-3.21, 4.67, 36.77], [-4.58, 4.67, 34.75], [-0.41, 2.73, 34.75], [-1.78, 2.73, 32.74], [-3.21, 4.67, 32.74], [-4.59, 4.66, 30.76], [-0.43, 2.73, 30.68], [-1.75, 2.72, 28.61], [-3.19, 4.66, 28.74], [-4.97, 4.68, 27.17], [-0.55, 2.73, 26.42], [-7.79, -1.16, 48.44], [-9.0, 0.78, 49.13], [-10.16, 0.79, 46.95], [-6.0, -1.15, 46.83], [-7.39, -1.15, 44.82], [-8.83, 0.79, 44.86], [-10.17, 0.79, 42.82], [-6.01, -1.15, 42.82], [-7.38, -1.15, 40.81], [-8.8, 0.79, 40.81], [-10.17, 0.79, 38.79], [-6.01, -1.15, 38.79], [-7.38, -1.15, 36.77], [-8.8, 0.79, 36.77], [-10.17, 0.79, 34.75], [-6.01, -1.15, 34.75], [-7.38, -1.15, 32.74], [-8.8, 0.79, 32.74], [-10.19, 0.78, 30.75], [-6.02, -1.15, 30.69], [-7.36, -1.16, 28.62], [-8.79, 0.79, 28.72], [-10.55, 0.8, 27.12], [-6.18, -1.16, 26.42], [-2.19, 6.6, 48.44], [-3.41, 0.78, 49.13], [-4.56, 0.79, 46.95], [-0.41, 6.6, 46.83], [-1.79, 6.6, 44.82], [-3.23, 0.79, 44.86], [-4.58, 0.79, 42.82], [-0.41, 6.61, 42.82], [-1.78, 6.61, 40.81], [-3.21, 0.79, 40.81], [-4.58, 0.79, 38.79], [-0.41, 6.61, 38.79], [-1.78, 6.61, 36.77], [-3.21, 0.79, 36.77], [-4.58, 0.79, 34.75], [-0.41, 6.61, 34.75], [-1.78, 6.61, 32.74], [-3.21, 0.79, 32.74], [-4.58, 0.79, 30.75], [-0.42, 6.61, 30.7], [-1.75, 6.6, 28.65], [-3.2, 0.78, 28.71], [-4.97, 0.79, 27.12], [-0.6, 6.61, 26.44]], "relaxed_positions_A": [[-6.71, 1.28, 6.87], [-8.95, 2.58, 7.91], [-8.95, -0.0, 8.82], [-8.96, 2.58, 10.64], [-8.95, -0.0, 11.56], [-6.72, 1.29, 12.45], [-8.95, 0.0, 14.28], [-6.72, 1.29, 15.2], [-8.95, 2.58, 16.11], [-6.72, 1.29, 17.94], [-8.96, 2.58, 18.83], [-8.96, 0.01, 19.77], [-8.95, 2.61, 21.65], [-8.96, -0.02, 22.45], [-6.75, 1.22, 23.52], [-2.24, 1.28, 6.87], [-4.48, 2.58, 7.91], [-4.47, -0.0, 8.82], [-4.48, 2.58, 10.64], [-4.47, -0.0, 11.56], [-2.24, 1.29, 12.45], [-4.48, 0.0, 14.28], [-2.24, 1.29, 15.2], [-4.48, 2.58, 16.11], [-2.24, 1.29, 17.94], [-4.48, 2.58, 18.83], [-4.47, 0.01, 19.77], [-4.47, 2.58, 21.65], [-4.47, -0.01, 22.46], [-2.2, 1.27, 23.62], [-4.48, 5.16, 6.87], [-6.72, -1.3, 7.91], [-6.71, 3.87, 8.82], [-6.72, -1.3, 10.64], [-6.71, 3.87, 11.56], [-4.48, 5.17, 12.45], [-6.72, 3.88, 14.28], [-4.48, 5.17, 15.2], [-6.72, -1.29, 16.11], [-4.48, 5.17, 17.94], [-6.71, -1.29, 18.83], [-6.71, 3.86, 19.76], [-6.72, -1.31, 21.59], [-6.71, 3.9, 22.41], [-4.48, 5.18, 23.54], [-8.95, -2.59, 6.87], [-11.19, -1.3, 7.91], [-11.19, 3.87, 8.82], [-0.0, 2.58, 10.64], [-11.19, 3.87, 11.56], [-8.95, -2.58, 12.45], [0.0, 0.0, 14.28], [-8.95, -2.58, 15.2], [0.0, 2.58, 16.11], [-8.95, -2.58, 17.94], [-11.19, -1.3, 18.82], [-11.19, 3.87, 19.76], [-11.19, -1.33, 21.62], [-11.19, -3.88, 22.44], [-8.88, -2.54, 23.64], [-11.19, 1.28, 6.87], [-2.24, 6.46, 7.91], [-2.24, 3.87, 8.82], [-2.24, 6.46, 10.64], [-2.24, 3.87, 11.56], [0.0, 5.17, 12.45], [-2.24, 3.88, 14.28], [0.0, 5.17, 15.2], [-2.24, 6.46, 16.11], [0.0, 5.17, 17.94], [-2.24, 6.47, 18.83], [-2.24, 3.87, 19.76], [-2.24, 6.48, 21.61], [-2.25, 3.88, 22.41], [-0.05, 5.12, 23.47], [-7.77, 2.72, 48.43], [-8.99, -3.09, 49.13], [-10.14, -3.09, 46.94], [-5.99, 2.73, 46.82], [-7.37, 2.73, 44.81], [-8.81, 4.67, 44.85], [-10.16, -3.09, 42.82], [-5.99, 2.73, 42.82], [-7.36, 2.73, 40.8], [-8.79, 4.67, 40.8], [-10.16, -3.09, 38.78], [-5.99, 2.73, 38.78], [-7.36, 2.73, 36.76], [-8.79, 4.67, 36.76], [-10.16, -3.09, 34.75], [-5.99, 2.73, 34.75], [-7.36, 2.73, 32.73], [-8.79, 4.67, 32.73], [-10.18, -3.08, 30.74], [-6.01, 2.73, 30.69], [-7.33, 2.73, 28.61], [-8.79, 4.67, 28.72], [-10.59, -3.07, 27.14], [-6.18, 2.77, 26.42], [-2.18, 2.72, 48.43], [-3.39, 4.66, 49.13], [-4.54, 4.66, 46.94], [-0.39, 2.73, 46.82], [-1.78, 2.73, 44.81], [-3.22, 4.67, 44.85], [-4.56, 4.67, 42.82], [-0.39, 2.73, 42.82], [-1.76, 2.73, 40.8], [-3.19, 4.67, 40.8], [-4.56, 4.67, 38.78], [-0.39, 2.73, 38.78], [-1.76, 2.73, 36.76], [-3.19, 4.67, 36.76], [-4.56, 4.67, 34.75], [-0.39, 2.73, 34.75], [-1.76, 2.73, 32.73], [-3.19, 4.67, 32.73], [-4.58, 4.67, 30.74], [-0.42, 2.73, 30.68], [-1.74, 2.73, 28.59], [-3.19, 4.67, 28.73], [-4.99, 4.7, 27.17], [-0.57, 2.75, 26.4], [-7.77, -1.16, 48.43], [-8.99, 0.78, 49.13], [-10.14, 0.79, 46.94], [-5.99, -1.15, 46.82], [-7.37, -1.15, 44.81], [-8.81, 0.79, 44.85], [-10.16, 0.79, 42.82], [-5.99, -1.15, 42.82], [-7.36, -1.15, 40.8], [-8.79, 0.79, 40.8], [-10.16, 0.79, 38.78], [-5.99, -1.15, 38.78], [-7.36, -1.15, 36.76], [-8.79, 0.79, 36.76], [-10.16, 0.79, 34.75], [-5.99, -1.15, 34.75], [-7.36, -1.15, 32.73], [-8.79, 0.79, 32.73], [-10.18, 0.79, 30.74], [-6.02, -1.14, 30.68], [-7.34, -1.15, 28.59], [-8.79, 0.8, 28.72], [-10.58, 0.82, 27.13], [-6.19, -1.13, 26.4], [-2.18, 6.6, 48.43], [-3.39, 0.78, 49.13], [-4.54, 0.79, 46.94], [-0.39, 6.6, 46.82], [-1.78, 6.61, 44.81], [-3.22, 0.79, 44.85], [-4.56, 0.79, 42.82], [-0.39, 6.61, 42.82], [-1.76, 6.61, 40.8], [-3.19, 0.79, 40.8], [-4.56, 0.79, 38.78], [-0.39, 6.61, 38.78], [-1.76, 6.61, 36.76], [-3.19, 0.79, 36.76], [-4.56, 0.79, 34.75], [-0.39, 6.61, 34.75], [-1.76, 6.61, 32.73], [-3.19, 0.79, 32.73], [-4.57, 0.79, 30.73], [-0.42, 6.61, 30.69], [-1.74, 6.61, 28.61], [-3.2, 0.79, 28.71], [-4.99, 0.81, 27.11], [-0.6, 6.64, 26.42]], "largest_force_eV_per_A": 0.017}, "notes_on_the_results": {"warnings": ["Alone, the slab of K₂O has states deep in its gap, as a face that isn't fully reconstructed does. Its bare levels, the dipole and the work may therefore be far from a real surface's, and so may the line-up where the crystals hardly bond.", "In r²SCAN's narrower gaps the two crystals' bands overlap, so charge that passes between them may make the offsets too small."]}, "run_times": ["structure search with the learned potential PET-MAD and D3 (171 atoms): 219 s on 16 vCPUs (AMD EPYC).", "r²SCAN+rVV10 potentials and edges of a bulk crystal in our DFT code, 2 runs (2 to 3 atoms): 8 to 9 s each on 16 vCPUs (AMD EPYC, Intel Xeon).", "HSE06 band edges of a bulk crystal in our DFT code, 2 runs (2 to 3 atoms): 5 to 11 s each on 16 vCPUs (AMD EPYC, Intel Xeon).", "r²SCAN+rVV10 relaxation of a slab in our DFT code, 3 runs (75 to 171 atoms): 48 to 934 s each on 16 vCPUs (AMD EPYC, Intel Xeon).", "r²SCAN+rVV10 single point of a slab in our DFT code, 3 runs (75 to 171 atoms): 79 to 497 s each on 16 vCPUs (AMD EPYC, Intel Xeon)."]}